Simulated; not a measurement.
{"series": "O at the grain boundaries of Ti (hcp)", "what_changes": "the boundary", "about": "These values are gathered from the members' own records, and the series may have further members that aren't given here. A pair of members is compared in the methods that have both. The methods disagree on it if two put it in opposite orders, each by more than any stated margin, and it's otherwise too close to tell if one is within that margin. Signs are counted likewise. A percentage is null where the mean size is within the margin. Agreement between methods doesn't show that they're right.", "quantities": [{"quantity": "segregation energy, in eV: the guest's lowest form at the boundary less its lowest in the bulk, so negative where it's bound", "methods_and_checks": ["r²SCAN relaxations, from a learned potential's search, with the other methods as single points on those structures, scaled to their own lattices. They're at 0 K, with one guest in a small periodic cell. In our tests on 14 cases in metals, twice the area moved the lowest segregation energy by 0.04 eV on average (6% of the mean size, and at most 0.20 eV), and the change in the work of separation by 0.05 eV on average (5% of the mean size, and at most 0.39 eV). Harder searches on other potentials found a form over 0.05 eV lower, in the bulk or at the boundary, in none of 40 random cases, and on the faces in 1 of 40. This sort missed its lab check, of segregation energies in metals. Differences between guests' enthalpies in one metal were off by 0.43 eV, or 139% of their measured size. The median of three of our higher-energy boundaries stood for a polycrystal. Ours is the lowest site's energy at 0 K, while a measurement is made hot, and averages over many sites."], "members": [{"member": "(10-11)[1-210] symmetric tilt boundary", "r²SCAN": -0.05, "PBEsol": -0.03, "RPBE": -0.04}, {"member": "(11-21)[1-100] symmetric tilt boundary", "r²SCAN": 0.02, "PBEsol": -0.03, "RPBE": -0.08}, {"member": "(10-12)[1-210] symmetric tilt boundary", "note": "In r²SCAN, at the boundary, the cell without the guest is magnetic, which may be an artefact.", "r²SCAN": -0.1, "PBEsol": -0.08, "RPBE": -0.09}], "agreement": {"margin": 0.05, "all methods": {"on_each_member's_sign": {"agree": 1, "disagree": 0, "too_close_to_tell": 2}, "on_each_pair's_order": {"agree": 0, "disagree": 0, "too_close_to_tell": 3}}, "PBEsol against r²SCAN": {"on_each_member's_sign": {"agree": 1, "disagree": 0, "too_close_to_tell": 2}, "on_each_pair's_order": {"agree": 0, "disagree": 0, "too_close_to_tell": 3}, "mean_difference": -0.00333, "mean_absolute_difference_as_percent_of_the_mean_size": 52.9, "mean_absolute_difference_in_changes_between_members_as_percent_of_their_mean_size": 58.3}, "RPBE against r²SCAN": {"on_each_member's_sign": {"agree": 1, "disagree": 0, "too_close_to_tell": 2}, "on_each_pair's_order": {"agree": 0, "disagree": 0, "too_close_to_tell": 3}, "mean_difference": -0.0267, "mean_absolute_difference_as_percent_of_the_mean_size": 70.6, "mean_absolute_difference_in_changes_between_members_as_percent_of_their_mean_size": 91.7}}}, {"quantity": "change in the ideal work of separation, in eV for each guest, when the boundary is parted into two free faces, with the guest in its lowest form on or just under either face", "methods_and_checks": ["r²SCAN relaxations, from a learned potential's search, with the other methods as single points on those structures, scaled to their own lattices. They're at 0 K, with one guest in a small periodic cell. In our tests on 14 cases in metals, twice the area moved the lowest segregation energy by 0.04 eV on average (6% of the mean size, and at most 0.20 eV), and the change in the work of separation by 0.05 eV on average (5% of the mean size, and at most 0.39 eV). Harder searches on other potentials found a form over 0.05 eV lower, in the bulk or at the boundary, in none of 40 random cases, and on the faces in 1 of 40. This sort passed its lab check, of the sign of a guest's effect on cohesion in metals. Most of those measurements are loose, and the size of the change is unchecked."], "members": [{"member": "(10-11)[1-210] symmetric tilt boundary", "note": "In r²SCAN, PBEsol and RPBE, on the faces, the cell without the guest is magnetic, which may be an artefact.", "r²SCAN": -0.11, "PBEsol": -0.25, "RPBE": -0.34}, {"member": "(11-21)[1-100] symmetric tilt boundary", "note": "In r²SCAN, PBEsol and RPBE, on the faces, the cell without the guest is magnetic, which may be an artefact.", "r²SCAN": -0.08, "PBEsol": 0.01, "RPBE": -0.28}, {"member": "(10-12)[1-210] symmetric tilt boundary", "note": "In r²SCAN, at the boundary, the cell without the guest is magnetic, which may be an artefact. In r²SCAN, PBEsol and RPBE, on the faces, the cell without the guest is magnetic, which may be an artefact.", "r²SCAN": 0.04, "PBEsol": -0.07, "RPBE": -0.12}], "agreement": {"margin": 0.05, "all methods": {"on_each_member's_sign": {"agree": 1, "disagree": 0, "too_close_to_tell": 2}, "on_each_pair's_order": {"agree": 1, "disagree": 1, "too_close_to_tell": 1}}, "PBEsol against r²SCAN": {"on_each_member's_sign": {"agree": 1, "disagree": 0, "too_close_to_tell": 2}, "on_each_pair's_order": {"agree": 1, "disagree": 1, "too_close_to_tell": 1}, "mean_difference": -0.0533, "mean_absolute_difference_as_percent_of_the_mean_size": 147.8, "mean_absolute_difference_in_changes_between_members_as_percent_of_their_mean_size": 153.3}, "RPBE against r²SCAN": {"on_each_member's_sign": {"agree": 2, "disagree": 0, "too_close_to_tell": 1}, "on_each_pair's_order": {"agree": 2, "disagree": 0, "too_close_to_tell": 1}, "mean_difference": -0.197, "mean_absolute_difference_as_percent_of_the_mean_size": 256.5, "mean_absolute_difference_in_changes_between_members_as_percent_of_their_mean_size": 46.7}}}]}